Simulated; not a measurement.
{"series": "Wet etching by OH⁻, with 3 further water molecules: Ge(OH)–SiH₃, with SiH₃ or GeH₃ on the centre", "what_changes": "the number of GeH₃ groups on the centre", "about": "These values are gathered from the members' own records, and the series may have further members that aren't given here. A pair of members is compared in the methods that have both. The methods disagree on it if two put it in opposite orders, each by more than any stated margin, and it's otherwise too close to tell if one is within that margin. Signs are counted likewise. A percentage is null where the mean size is within the margin. Agreement between methods doesn't show that they're right.", "quantities": [{"quantity": "the free-energy barrier at 25 °C, in kJ/mol, as the largest rise from the separate reactants, their complex or an intermediate", "methods_and_checks": ["Each cluster is a free molecule, whose name gives the bond that breaks after a dash, or as atoms 1 and 2 of its SMILES, and one step's rate isn't a film's etch rate. The functionals' values are def2-TZVPD single points by PySCF 2.15.1, in SMD water unless another continuum is named, on B3LYP-D4's structures, which a learned potential proposed, and with B3LYP-D4's vibrations. Any CCSD(T) is Psi4 1.11's DLPNO, with MP2's correction to the basis limit and ωB97M-V's solvation. The separate reactants are the cluster alone, and the etchant with its waters, each at 1 mol/L but for water, which is pure. Every method's barrier is along the path whose top is the lowest found by ωB97M-V, though it may start from a minimum beside that path, and every method's highest free energy is on that same path, which needn't be the lowest by the other methods. These calculations missed their check against measurements. ωB97M-V's barriers are 13 kJ/mol (17%) off on average for molecules in water, and order 49 of 53 clearly different pairs rightly, but its differences are about as far off as the measured ones are large. Against films' etch rates it's 27 kJ/mol (30%) off for Si, Ge and their compounds, and 44 (54%) too low for metals' oxides. It orders only 24 of 35 clear pairs of films rightly, and wrongly makes nitride faster than silica in dilute HF, and Ge slower than Si in H₂O₂.", "Water's own path also runs in such a bath, so a barrier above water's doesn't mean that this etchant slows the step."], "members": [{"member": "Ge(SiH₃)₂(OH)–SiH₃", "note": "Direct.", "ωB97M-V": 87.4, "PBE0-D3(BJ)": 92.4, "r²SCAN-D4": 90.1, "LC-ωPBE-D3(BJ)": 105.9, "ωB97M-V in C-PCM": 84.3}, {"member": "Ge(GeH₃)(SiH₃)(OH)–SiH₃", "note": "Associative.", "ωB97M-V": 88.3, "PBE0-D3(BJ)": 87.1, "r²SCAN-D4": 82.7, "LC-ωPBE-D3(BJ)": 99.7, "ωB97M-V in C-PCM": 86.1}, {"member": "Ge(GeH₃)₂(OH)–SiH₃", "note": "Associative.", "ωB97M-V": 87.9, "PBE0-D3(BJ)": 86.8, "r²SCAN-D4": 85.7, "LC-ωPBE-D3(BJ)": 99.2, "ωB97M-V in C-PCM": 84.8}], "agreement": {"margin": 4.0, "all methods": {"on_each_member's_sign": {"agree": 3, "disagree": 0}, "on_each_pair's_order": {"agree": 0, "disagree": 0, "too_close_to_tell": 3}}, "PBE0-D3(BJ) against ωB97M-V": {"on_each_member's_sign": {"agree": 3, "disagree": 0}, "on_each_pair's_order": {"agree": 0, "disagree": 0, "too_close_to_tell": 3}, "mean_difference": 0.9, "mean_absolute_difference_as_percent_of_the_mean_size": 2.8, "mean_absolute_difference_in_changes_between_members_as_percent_of_their_mean_size": null}, "r²SCAN-D4 against ωB97M-V": {"on_each_member's_sign": {"agree": 3, "disagree": 0}, "on_each_pair's_order": {"agree": 0, "disagree": 0, "too_close_to_tell": 3}, "mean_difference": -1.7, "mean_absolute_difference_as_percent_of_the_mean_size": 4.0, "mean_absolute_difference_in_changes_between_members_as_percent_of_their_mean_size": null}, "LC-ωPBE-D3(BJ) against ωB97M-V": {"on_each_member's_sign": {"agree": 3, "disagree": 0}, "on_each_pair's_order": {"agree": 0, "disagree": 0, "too_close_to_tell": 3}, "mean_difference": 13.7, "mean_absolute_difference_as_percent_of_the_mean_size": 15.6, "mean_absolute_difference_in_changes_between_members_as_percent_of_their_mean_size": null}, "ωB97M-V in C-PCM against ωB97M-V": {"on_each_member's_sign": {"agree": 3, "disagree": 0}, "on_each_pair's_order": {"agree": 0, "disagree": 0, "too_close_to_tell": 3}, "mean_difference": -2.8, "mean_absolute_difference_as_percent_of_the_mean_size": 3.2, "mean_absolute_difference_in_changes_between_members_as_percent_of_their_mean_size": null}}}, {"quantity": "the path's highest free energy above the separate reactants at 25 °C, in kJ/mol", "methods_and_checks": ["Each cluster is a free molecule, whose name gives the bond that breaks after a dash, or as atoms 1 and 2 of its SMILES, and one step's rate isn't a film's etch rate. The functionals' values are def2-TZVPD single points by PySCF 2.15.1, in SMD water unless another continuum is named, on B3LYP-D4's structures, which a learned potential proposed, and with B3LYP-D4's vibrations. Any CCSD(T) is Psi4 1.11's DLPNO, with MP2's correction to the basis limit and ωB97M-V's solvation. The separate reactants are the cluster alone, and the etchant with its waters, each at 1 mol/L but for water, which is pure. Every method's barrier is along the path whose top is the lowest found by ωB97M-V, though it may start from a minimum beside that path, and every method's highest free energy is on that same path, which needn't be the lowest by the other methods. These calculations missed their check against measurements. ωB97M-V's barriers are 13 kJ/mol (17%) off on average for molecules in water, and order 49 of 53 clearly different pairs rightly, but its differences are about as far off as the measured ones are large. Against films' etch rates it's 27 kJ/mol (30%) off for Si, Ge and their compounds, and 44 (54%) too low for metals' oxides. It orders only 24 of 35 clear pairs of films rightly, and wrongly makes nitride faster than silica in dilute HF, and Ge slower than Si in H₂O₂.", "Water's own path also runs in such a bath, so a barrier above water's doesn't mean that this etchant slows the step."], "members": [{"member": "Ge(SiH₃)₂(OH)–SiH₃", "ωB97M-V": 87.4, "PBE0-D3(BJ)": 92.4, "r²SCAN-D4": 90.1, "LC-ωPBE-D3(BJ)": 105.9, "ωB97M-V in C-PCM": 84.3}, {"member": "Ge(GeH₃)(SiH₃)(OH)–SiH₃", "ωB97M-V": 88.3, "PBE0-D3(BJ)": 87.1, "r²SCAN-D4": 82.7, "LC-ωPBE-D3(BJ)": 99.7, "ωB97M-V in C-PCM": 86.1}, {"member": "Ge(GeH₃)₂(OH)–SiH₃", "ωB97M-V": 87.9, "PBE0-D3(BJ)": 86.8, "r²SCAN-D4": 85.7, "LC-ωPBE-D3(BJ)": 99.2, "ωB97M-V in C-PCM": 84.8}], "agreement": {"margin": 4.0, "all methods": {"on_each_member's_sign": {"agree": 3, "disagree": 0}, "on_each_pair's_order": {"agree": 0, "disagree": 0, "too_close_to_tell": 3}}, "PBE0-D3(BJ) against ωB97M-V": {"on_each_member's_sign": {"agree": 3, "disagree": 0}, "on_each_pair's_order": {"agree": 0, "disagree": 0, "too_close_to_tell": 3}, "mean_difference": 0.9, "mean_absolute_difference_as_percent_of_the_mean_size": 2.8, "mean_absolute_difference_in_changes_between_members_as_percent_of_their_mean_size": null}, "r²SCAN-D4 against ωB97M-V": {"on_each_member's_sign": {"agree": 3, "disagree": 0}, "on_each_pair's_order": {"agree": 0, "disagree": 0, "too_close_to_tell": 3}, "mean_difference": -1.7, "mean_absolute_difference_as_percent_of_the_mean_size": 4.0, "mean_absolute_difference_in_changes_between_members_as_percent_of_their_mean_size": null}, "LC-ωPBE-D3(BJ) against ωB97M-V": {"on_each_member's_sign": {"agree": 3, "disagree": 0}, "on_each_pair's_order": {"agree": 0, "disagree": 0, "too_close_to_tell": 3}, "mean_difference": 13.7, "mean_absolute_difference_as_percent_of_the_mean_size": 15.6, "mean_absolute_difference_in_changes_between_members_as_percent_of_their_mean_size": null}, "ωB97M-V in C-PCM against ωB97M-V": {"on_each_member's_sign": {"agree": 3, "disagree": 0}, "on_each_pair's_order": {"agree": 0, "disagree": 0, "too_close_to_tell": 3}, "mean_difference": -2.8, "mean_absolute_difference_as_percent_of_the_mean_size": 3.2, "mean_absolute_difference_in_changes_between_members_as_percent_of_their_mean_size": null}}}]}